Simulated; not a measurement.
{"material": "F-43m GaP(110) on P2₁/m HfSe₃(001)", "family": "junctions of semiconductors and insulators", "design": {"substrate": "HfSe3", "film": "GaP", "fit": 1}, "method": "One abrupt interface between two stoichiometric slabs in vacuum, at 0 K, with the film strained to the substrate. Indices are on the axes of each space group's standard setting. Each crystal was relaxed beforehand in r²SCAN+rVV10 in VASP. The learned potential PET-MAD ranked its faces and endings, and with D3 chose the arrangement, and but for magnetic metals and some other magnets set the film's thinning and inner displacements and each slab's far face, which DFT holds as they are. r²SCAN+rVV10 in our DFT code (PAW, 480 eV, dipole correction) relaxed up to 6 Å on each side of the interface, and the same atoms of each slab alone, for up to three pairs of endings. The values are those of the pair with the highest work of separation less the cost of its two cuts, which is the potential's less what the bare slabs gain in DFT. Band edges are those of the unstrained bulk crystals in HSE06, plus any spin–orbit shift from r²SCAN in VASP, lined up by the atoms' potentials in each slab's middle, and followed to the interface along any field there.", "check_against_measurements": {"summary": "The valence offsets were compared with published measurements on 103 pairs, whatever face was measured, and the conduction offsets on 40, many of them derived from measured gaps. They were 0.91 and 0.93 eV off (root mean square). Half of the valence offsets were within 0.38 eV, but 19 missed by over 1 eV, and the worst by 3.9 eV. Sorted afterwards, those with a face that is said to be made neutral by a partly filled plane, or with a warning of a field, did no better than predicting no change, and those with a gap of over 6 eV were about 1.2 eV off. The work and the dipole are unchecked. About a fifth of the library was added after this comparison: most of its magnets, ordered alloys and semimetals, every crystal of over 24 atoms, and those with Pr, Nd or a noble gas.", "properties": {"valence offset": {"bar": "missed, with a mean error in a change of 0.92 eV, against a bar of 0.35 and 1.76 for predicting no change", "least_change_taken_as_resolved": "0.95 eV"}, "conduction offset": {"bar": "missed, with a mean error in a change of 0.70 eV, against a bar of 0.35 and 1.42 for predicting no change", "least_change_taken_as_resolved": "0.95 eV"}}}, "known_limit": "Our DFT code often warns that a k-mesh, which is shifted off Γ, lacks the crystal's symmetry. For 107 bulk crystals with that warning, the HSE06 gaps were within 0.1 eV of VASP's. Its effect on the slabs is untested.", "warnings": ["Nothing tests how far the two crystals would react in time, or whether this interface could be grown. Other faces, endings or oxygen contents can give very different values."], "caution": "Some of these results are doubtful; see the notes after them.", "substrate": {"formula": "HfSe3", "space_group": "P2_1/m", "lattice_lengths_A": [5.377, 3.723, 9.495], "face": "(001)", "cells_in_the_ending": 1, "outer_planes_before_relaxing": "Se₂, Hf at 1.6 Å, Se at 2.6 Å", "on_the_relaxed_bare_face": "each element's outermost atom lies at a depth of 0.0 Å for Se and 1.6 Å for Hf", "hse06_gap_eV": 0.83, "r2scan_rvv10_gap_without_spin_orbit_coupling_eV": 0.45, "spin_orbit_coupling_included": true, "bare_ionisation_energy_eV": 5.65, "bare_electron_affinity_eV": 4.82}, "film": {"formula": "GaP", "space_group": "F-43m", "lattice_lengths_A": [5.434, 5.434, 5.434], "face": "(110)", "cells_in_the_ending": 1, "outer_planes_before_relaxing": "GaP, GaP at 1.9 Å", "on_the_relaxed_bare_face": "each element's outermost atom lies at a depth of 0.0 Å for P and 0.6 Å for Ga", "note": "The lattice lengths are the unstrained crystal's, and the bare levels the strained film's.", "hse06_gap_eV": 2.21, "r2scan_rvv10_gap_without_spin_orbit_coupling_eV": 1.79, "spin_orbit_coupling_included": true, "bare_ionisation_energy_eV": 5.68, "bare_electron_affinity_eV": 3.47}, "fit": "1 cell of GaP(110) on 1 of HfSe₃(001), with [1-10] along [010], in 20.0 Å² and 44 atoms; the film is strained by −1.1% and −3.1% in the plane and +1.1% along its normal", "values": {"valence_offset_eV": 0.58, "conduction_offset_eV": 1.96, "work_of_separation_J_per_m2": 0.34, "shortest_distance_across_A": 3.2, "interface_dipole_eV": 0.61, "alignment": "staggered (type II), with the lower conduction edge in HfSe₃ and the higher valence edge in GaP"}, "standard_errors": {"valence_offset_eV": 0.2, "conduction_offset_eV": 0.2, "interface_dipole_eV": 0.2}, "definitions": {"valence_offset_eV": "The film's valence edge less the substrate's.", "conduction_offset_eV": "The film's conduction edge less the substrate's.", "work_of_separation_J_per_m2": "The energy to part the interface into two relaxed slabs, with the film still strained.", "shortest_distance_across_A": "The shortest distance between an atom of the substrate and one of the film.", "interface_dipole_eV": "How far joining raises the film's levels against the substrate's, from where a common vacuum level puts them.", "standard_errors": "Rough allowances for tied endings, a field in a slab, charge in r²SCAN's bands or a semimetal's gap on the k-mesh. They aren't statistical, and leave out the method's own error."}, "search": ["the learned potential PET-MAD, with D3's dispersion, relaxed 32 placings, and has a work of separation of 0.39 J/m² for this one", "HfSe₃ ends, before relaxing and in one cell of its face, in Se₂, Hf at 1.6 Å, Se at 2.6 Å", "GaP ends, before relaxing and in one cell of its face, in GaP, GaP at 1.9 Å"], "other_endings": [], "bonding": "shortest distance across 3.20 Å (Ga–Se, the film's atom first); contacts within 1.17 times their covalent radii and 0.7 Å of both atoms' shortest: none", "structure": {"cell_A": [[3.723, 0.0, 0.0], [0.0, 5.377, 0.0], [0.0, 0.0, 60.48]], "symbols": "Se Se Hf Se Se Hf Se Se Se Se Hf Se Se Hf Se Se Se Se Hf Se Se Hf Se Se Ga P Ga P Ga P Ga P Ga P Ga P Ga P Ga P Ga P Ga P", "substrate_atoms": 24, "positions_from_the_learned_potential_A": [[0.93, 5.16, 7.5], [0.92, 2.14, 7.52], [2.79, 0.96, 9.12], [2.79, 3.65, 10.11], [0.93, 0.96, 11.09], [0.93, 3.65, 12.08], [2.79, 2.45, 13.68], [2.79, 4.82, 13.71], [0.93, 1.01, 16.92], [0.93, 3.38, 16.95], [2.79, 2.18, 18.55], [2.79, 4.88, 19.53], [0.93, 2.18, 20.52], [0.93, 4.88, 21.5], [2.79, 3.68, 23.09], [2.79, 0.67, 23.13], [0.93, 2.24, 26.34], [0.93, 4.61, 26.37], [2.79, 3.42, 27.97], [2.79, 0.72, 28.95], [0.93, 3.41, 29.95], [0.93, 0.71, 30.91], [2.8, 5.01, 32.7], [2.79, 1.98, 32.38], [0.94, 1.39, 52.35], [2.8, 0.22, 52.98], [2.8, 4.46, 50.89], [0.94, 3.08, 50.79], [0.94, 1.76, 48.84], [2.8, 0.37, 48.89], [2.79, 4.46, 46.93], [0.93, 3.09, 46.93], [0.93, 1.78, 44.99], [2.8, 0.4, 44.99], [2.79, 4.46, 43.05], [0.93, 3.09, 43.05], [0.93, 1.78, 41.1], [2.8, 0.4, 41.1], [2.79, 4.46, 39.17], [0.93, 3.08, 39.17], [0.93, 1.79, 37.19], [2.79, 0.41, 37.24], [2.79, 4.18, 35.57], [0.93, 2.92, 35.15]], "relaxed_positions_A": [[0.93, 5.16, 7.5], [0.92, 2.14, 7.52], [2.79, 0.96, 9.12], [2.79, 3.65, 10.11], [0.93, 0.96, 11.09], [0.93, 3.65, 12.08], [2.79, 2.45, 13.68], [2.79, 4.82, 13.71], [0.93, 1.01, 16.92], [0.93, 3.38, 16.95], [2.79, 2.18, 18.55], [2.79, 4.88, 19.53], [0.93, 2.18, 20.52], [0.93, 4.88, 21.5], [2.79, 3.68, 23.09], [2.79, 0.67, 23.13], [0.93, 2.24, 26.34], [0.93, 4.61, 26.37], [2.79, 3.42, 27.97], [2.79, 0.72, 28.94], [0.93, 3.43, 29.93], [0.93, 0.74, 30.91], [2.79, 5.05, 32.69], [2.79, 2.01, 32.36], [0.93, 1.36, 52.47], [2.8, 0.19, 53.1], [2.8, 4.43, 51.01], [0.94, 3.05, 50.91], [0.94, 1.73, 48.96], [2.8, 0.34, 49.01], [2.79, 4.43, 47.05], [0.93, 3.06, 47.05], [0.93, 1.75, 45.11], [2.79, 0.37, 45.11], [2.79, 4.43, 43.17], [0.93, 3.06, 43.17], [0.93, 1.75, 41.22], [2.79, 0.37, 41.22], [2.79, 4.42, 39.29], [0.93, 3.04, 39.27], [0.93, 1.76, 37.28], [2.79, 0.37, 37.35], [2.79, 4.09, 35.74], [0.93, 2.88, 35.22]], "largest_force_eV_per_A": 0.015}, "notes_on_the_results": {"warnings": ["In r²SCAN's narrower gaps the two crystals' bands overlap, so charge that passes between them may make the offsets too small."]}, "run_times": ["structure search with the learned potential PET-MAD and D3 (44 atoms): 70 s on 16 vCPUs (Intel Xeon).", "r²SCAN+rVV10 potentials and edges of a bulk crystal in our DFT code, 2 runs (2 to 8 atoms): 3 to 6 s each on 16 vCPUs (AMD EPYC).", "HSE06 band edges of a bulk crystal in our DFT code, 2 runs (2 to 8 atoms): 8 to 15 s each on 16 vCPUs (AMD EPYC, Intel Xeon).", "r²SCAN+rVV10 relaxation of a slab in our DFT code, 3 runs (20 to 44 atoms): 31 to 121 s each on 16 vCPUs (AMD EPYC).", "r²SCAN+rVV10 single point of a slab in our DFT code, 3 runs (20 to 44 atoms): 18 to 55 s each on 16 vCPUs (AMD EPYC)."]}